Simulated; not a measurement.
{"material": "F-43m GaN(110) on Imma Zn₂SnO₄(100) [spinel (110)]", "family": "junctions of semiconductors and insulators", "design": {"substrate": "Zn2SnO4", "film": "GaN F-43m", "fit": 1}, "method": "One abrupt interface between two stoichiometric slabs in vacuum, at 0 K, with the film strained to the substrate. Indices are on the axes of each space group's standard setting. Each crystal was relaxed beforehand in r²SCAN+rVV10 in VASP. The learned potential PET-MAD ranked its faces and endings, and with D3 chose the arrangement, and but for magnetic metals and some other magnets set the film's thinning and inner displacements and each slab's far face, which DFT holds as they are. r²SCAN+rVV10 in our DFT code (PAW, 480 eV, dipole correction) relaxed up to 6 Å on each side of the interface, and the same atoms of each slab alone, for up to three pairs of endings. The values are those of the pair with the highest work of separation less the cost of its two cuts, which is the potential's less what the bare slabs gain in DFT. Band edges are those of the unstrained bulk crystals in HSE06, plus any spin–orbit shift from r²SCAN in VASP, lined up by the atoms' potentials in each slab's middle, and followed to the interface along any field there.", "check_against_measurements": {"summary": "The valence offsets were compared with published measurements on 103 pairs, whatever face was measured, and the conduction offsets on 40, many of them derived from measured gaps. They were 0.91 and 0.93 eV off (root mean square). Half of the valence offsets were within 0.38 eV, but 19 missed by over 1 eV, and the worst by 3.9 eV. Sorted afterwards, those with a face that is said to be made neutral by a partly filled plane, or with a warning of a field, did no better than predicting no change, and those with a gap of over 6 eV were about 1.2 eV off. The work and the dipole are unchecked. About a fifth of the library was added after this comparison: most of its magnets, ordered alloys and semimetals, every crystal of over 24 atoms, and those with Pr, Nd or a noble gas.", "properties": {"valence offset": {"bar": "missed, with a mean error in a change of 0.92 eV, against a bar of 0.35 and 1.76 for predicting no change", "least_change_taken_as_resolved": "0.95 eV"}, "conduction offset": {"bar": "missed, with a mean error in a change of 0.70 eV, against a bar of 0.35 and 1.42 for predicting no change", "least_change_taken_as_resolved": "0.95 eV"}}}, "known_limit": "Our DFT code often warns that a k-mesh, which is shifted off Γ, lacks the crystal's symmetry. For 107 bulk crystals with that warning, the HSE06 gaps were within 0.1 eV of VASP's. Its effect on the slabs is untested.", "warnings": ["Zn₂SnO₄ is a small ordered cell, which stands for a crystal whose mixed atoms are usually disordered. Its gap and band edges may differ from a random one's by a few tenths of an eV.", "Nothing tests how far the two crystals would react in time, or whether this interface could be grown. Other faces, endings or oxygen contents can give very different values."], "caution": "Some of these results are doubtful; see the notes after them.", "substrate": {"formula": "Zn2SnO4", "space_group": "Imma", "lattice_lengths_A": [5.984, 6.236, 8.66], "face": "(100)", "cells_in_the_ending": 1, "outer_planes_before_relaxing": "ZnSnO₂, Zn₂O₄ at 1.5 Å, Zn₂Sn₂O₄ at 3.0 Å (the cut goes through a plane of Zn₂Sn₂O₄, and leaves it partly filled, with ZnSnO₂)", "on_the_relaxed_bare_face": "each element's outermost atom lies at a depth of 0.0 Å for O, 0.7 Å for Sn and 0.9 Å for Zn", "hse06_gap_eV": 2.82, "r2scan_rvv10_gap_without_spin_orbit_coupling_eV": 1.53, "spin_orbit_coupling_included": true, "bare_ionisation_energy_eV": 7.66, "bare_electron_affinity_eV": 4.84}, "film": {"formula": "GaN", "space_group": "F-43m", "lattice_lengths_A": [4.497, 4.497, 4.497], "face": "(110)", "cells_in_the_ending": 1, "outer_planes_before_relaxing": "GaN, GaN at 1.6 Å", "on_the_relaxed_bare_face": "each element's outermost atom lies at a depth of 0.0 Å for N and 0.2 Å for Ga", "note": "The lattice lengths are the unstrained crystal's, and the bare levels the strained film's.", "hse06_gap_eV": 3.0, "r2scan_rvv10_gap_without_spin_orbit_coupling_eV": 2.14, "spin_orbit_coupling_included": true, "bare_ionisation_energy_eV": 6.61, "bare_electron_affinity_eV": 3.61}, "fit": "4 cells of GaN(110) on 1 of Zn₂SnO₄(100), with [1-10] along [010], in 54.0 Å² and 208 atoms; the film is strained by −1.9% and −3.7% in the plane and +2.0% along its normal", "values": {"valence_offset_eV": 0.37, "conduction_offset_eV": 0.56, "work_of_separation_J_per_m2": 1.98, "shortest_distance_across_A": 1.86, "interface_dipole_eV": -0.67, "alignment": "staggered (type II), with the lower conduction edge in Zn₂SnO₄ and the higher valence edge in GaN"}, "standard_errors": {}, "definitions": {"valence_offset_eV": "The film's valence edge less the substrate's.", "conduction_offset_eV": "The film's conduction edge less the substrate's.", "work_of_separation_J_per_m2": "The energy to part the interface into two relaxed slabs, with the film still strained.", "shortest_distance_across_A": "The shortest distance between an atom of the substrate and one of the film.", "interface_dipole_eV": "How far joining raises the film's levels against the substrate's, from where a common vacuum level puts them."}, "search": ["the learned potential PET-MAD, with D3's dispersion, relaxed 32 placings of 2 pairs of endings, and has a work of separation of 1.96 J/m² for this one", "Zn₂SnO₄ ends, before relaxing and in one cell of its face, in ZnSnO₂, Zn₂O₄ at 1.5 Å, Zn₂Sn₂O₄ at 3.0 Å (the cut goes through a plane of Zn₂Sn₂O₄, and leaves it partly filled, with ZnSnO₂)", "GaN ends, before relaxing and in one cell of its face, in GaN, GaN at 1.6 Å", "Zn₂SnO₄'s indices are on its ordered cell's axes, and its (100) is the (110) face of its parent spinel"], "other_endings": ["in the same DFT with Zn₂SnO₄ ending in ZnO₂, Zn₂Sn₂O₄ at 1.5 Å, Zn₂O₄ at 3.0 Å (the cut goes through a plane of Zn₂O₄, and leaves it partly filled, with ZnO₂), which ranks 0.18 J/m² behind: valence offset +1.44 eV, conduction offset +1.63 eV, dipole +0.67 eV and work of separation 1.67 J/m², with a bare ionisation energy of 7.38 eV for Zn₂SnO₄ and Ga–O nearest across (its joined cell's furthest atom, of Zn, moved 0.48 Å)"], "bonding": "shortest distance across 1.86 Å (Ga–O, the film's atom first); contacts within 1.17 times their covalent radii and 0.7 Å of both atoms' shortest: Ga–O 3.7 per nm² at 1.86–1.90 Å, N–Zn 1.9 per nm² at 1.97 Å, N–Sn 1.9 per nm² at 2.07 Å", "structure": {"cell_A": [[6.236, 0.0, 0.0], [0.0, 8.66, 0.0], [0.0, 0.0, 57.6]], "symbols": "Zn Sn O O O O Zn Zn O O Zn Zn Sn Sn O O O O O O Zn Zn O O Zn Zn Sn Sn O O O O O O Zn Zn O O Zn Zn Sn Sn O O O O O O Zn Zn O O Zn Zn Sn Sn O O O O O O Zn Zn O O Zn Zn Sn Sn O O O O O O Zn Zn O O Zn Zn Sn Sn O O O O O O Zn Zn O O Zn Zn Sn Sn O O O O O O Zn Zn O O Zn Sn O O Ga N Ga N Ga N Ga N Ga N Ga N Ga N Ga N Ga N Ga N Ga N Ga N Ga N Ga N Ga N Ga N Ga N Ga N Ga N Ga N Ga N Ga N Ga N Ga N Ga N Ga N Ga N Ga N Ga N Ga N Ga N Ga N Ga N Ga N Ga N Ga N Ga N Ga N Ga N Ga N Ga N Ga N Ga N Ga N Ga N Ga N Ga N Ga N", "substrate_atoms": 112, "positions_from_the_learned_potential_A": [[0.74, 5.5, 7.66], [0.14, 8.66, 7.51], [0.67, 1.8, 7.07], [6.04, 6.8, 6.87], [1.66, 8.51, 8.77], [4.75, 8.6, 8.67], [1.65, 1.9, 8.75], [4.63, 6.72, 8.96], [1.52, 4.31, 8.79], [4.72, 4.63, 8.86], [4.68, 1.18, 10.17], [1.56, 7.45, 10.33], [3.13, 4.35, 10.15], [6.2, 4.28, 10.27], [3.19, 6.37, 10.3], [3.03, 2.31, 10.1], [6.18, 6.35, 10.3], [0.12, 2.26, 10.22], [4.64, 4.3, 11.65], [1.58, 4.3, 11.6], [4.68, 6.45, 11.78], [1.57, 2.18, 11.73], [4.67, 8.65, 11.84], [1.56, 0.05, 11.87], [1.56, 5.55, 13.24], [4.68, 3.11, 13.24], [0.0, 0.0, 13.24], [3.12, 0.0, 13.24], [0.11, 2.04, 13.24], [6.13, 6.62, 13.24], [3.01, 2.04, 13.24], [3.22, 6.62, 13.24], [1.56, 0.01, 14.63], [4.68, 8.65, 14.63], [1.56, 2.16, 14.73], [4.68, 6.49, 14.73], [1.56, 4.32, 14.83], [4.68, 4.34, 14.83], [4.68, 1.22, 16.23], [1.56, 7.44, 16.23], [3.12, 4.33, 16.23], [0.0, 4.33, 16.23], [3.22, 6.37, 16.23], [3.01, 2.29, 16.23], [6.13, 6.37, 16.23], [0.11, 2.29, 16.23], [4.68, 4.34, 17.63], [1.56, 4.32, 17.63], [4.68, 6.49, 17.72], [1.56, 2.16, 17.72], [4.68, 8.65, 17.82], [1.56, 0.01, 17.82], [1.56, 5.55, 19.22], [4.68, 3.11, 19.22], [0.0, 0.0, 19.22], [3.12, 0.0, 19.22], [0.11, 2.04, 19.22], [6.13, 6.62, 19.22], [3.01, 2.04, 19.22], [3.22, 6.62, 19.22], [1.56, 0.01, 20.62], [4.68, 8.65, 20.62], [1.56, 2.16, 20.72], [4.68, 6.49, 20.72], [1.56, 4.32, 20.81], [4.68, 4.34, 20.81], [4.68, 1.22, 22.21], [1.56, 7.44, 22.21], [3.12, 4.33, 22.21], [0.0, 4.33, 22.21], [3.22, 6.37, 22.21], [3.01, 2.29, 22.21], [6.13, 6.37, 22.21], [0.11, 2.29, 22.21], [4.68, 4.34, 23.61], [1.56, 4.32, 23.61], [4.68, 6.49, 23.71], [1.56, 2.16, 23.71], [4.68, 8.65, 23.81], [1.56, 0.01, 23.81], [1.56, 5.55, 25.2], [4.68, 3.11, 25.2], [0.0, 0.0, 25.2], [3.12, 0.0, 25.2], [0.11, 2.04, 25.2], [6.13, 6.62, 25.2], [3.01, 2.04, 25.2], [3.22, 6.62, 25.2], [1.55, 0.0, 26.6], [4.68, 8.66, 26.58], [1.53, 2.26, 26.63], [4.72, 6.42, 26.64], [1.5, 4.36, 26.83], [4.73, 4.3, 26.84], [4.59, 1.3, 28.11], [1.64, 7.38, 28.17], [3.11, 4.35, 28.15], [6.22, 4.32, 28.41], [3.33, 6.4, 28.15], [2.91, 2.29, 28.14], [6.18, 6.35, 28.23], [0.06, 2.29, 28.22], [4.54, 4.29, 29.64], [1.65, 4.39, 29.61], [4.84, 6.91, 29.48], [1.4, 1.66, 29.44], [4.69, 0.24, 29.7], [1.67, 8.41, 29.83], [3.04, 3.93, 31.03], [3.24, 8.65, 30.99], [2.3, 2.08, 31.16], [4.1, 6.83, 31.29], [3.19, 3.54, 50.49], [4.75, 2.62, 50.73], [1.63, 5.91, 49.1], [3.19, 4.81, 49.05], [3.19, 3.74, 47.42], [1.63, 2.63, 47.44], [1.63, 5.92, 45.82], [3.19, 4.8, 45.82], [3.19, 3.75, 44.2], [1.63, 2.64, 44.2], [4.75, 5.92, 42.58], [3.19, 4.8, 42.58], [3.19, 3.75, 40.95], [4.75, 2.64, 40.95], [1.63, 5.92, 39.33], [3.19, 4.8, 39.33], [3.19, 3.75, 37.71], [1.63, 2.64, 37.71], [1.63, 5.9, 36.12], [3.19, 4.81, 36.1], [3.18, 3.75, 34.48], [1.61, 2.68, 34.48], [1.57, 5.68, 33.04], [3.16, 4.73, 32.82], [3.19, 7.87, 50.49], [4.75, 6.95, 50.73], [1.63, 1.58, 49.1], [3.19, 0.48, 49.05], [3.19, 8.07, 47.42], [1.63, 6.96, 47.44], [1.63, 1.59, 45.82], [3.19, 0.47, 45.82], [3.19, 8.08, 44.2], [1.63, 6.97, 44.2], [4.75, 1.59, 42.58], [3.19, 0.47, 42.58], [3.19, 8.08, 40.95], [4.75, 6.97, 40.95], [1.63, 1.59, 39.33], [3.19, 0.47, 39.33], [3.19, 8.08, 37.72], [1.63, 6.97, 37.72], [1.62, 1.59, 36.08], [3.18, 0.47, 36.1], [3.21, 8.01, 34.52], [1.64, 6.94, 34.47], [1.63, 1.62, 32.88], [3.23, 0.51, 32.99], [0.07, 3.54, 50.49], [1.63, 2.62, 50.73], [4.75, 5.91, 49.1], [0.07, 4.81, 49.05], [0.07, 3.74, 47.42], [4.75, 2.63, 47.44], [4.75, 5.92, 45.82], [0.07, 4.8, 45.82], [0.07, 3.75, 44.2], [4.75, 2.64, 44.2], [1.63, 5.92, 42.58], [0.07, 4.8, 42.58], [0.07, 3.75, 40.95], [1.63, 2.64, 40.95], [4.75, 5.92, 39.33], [0.07, 4.8, 39.33], [0.08, 3.75, 37.72], [4.75, 2.65, 37.73], [4.76, 5.92, 36.09], [0.07, 4.81, 36.11], [0.05, 3.8, 34.45], [4.74, 2.68, 34.55], [4.7, 5.88, 32.77], [6.23, 4.8, 32.8], [0.07, 7.87, 50.49], [1.63, 6.95, 50.73], [4.75, 1.58, 49.1], [0.07, 0.48, 49.05], [0.07, 8.07, 47.42], [4.75, 6.96, 47.44], [4.75, 1.59, 45.82], [0.07, 0.47, 45.82], [0.07, 8.08, 44.2], [4.75, 6.97, 44.2], [1.63, 1.59, 42.58], [0.07, 0.47, 42.58], [0.07, 8.08, 40.95], [1.63, 6.97, 40.95], [4.75, 1.59, 39.33], [0.07, 0.47, 39.33], [0.07, 8.08, 37.71], [4.74, 6.97, 37.71], [4.75, 1.57, 36.15], [0.07, 0.46, 36.09], [0.09, 8.06, 34.43], [4.76, 6.95, 34.45], [4.87, 1.41, 33.18], [0.15, 0.49, 32.84]], "relaxed_positions_A": [[0.74, 5.5, 7.66], [0.14, 8.66, 7.51], [0.67, 1.8, 7.07], [6.04, 6.8, 6.87], [1.66, 8.51, 8.77], [4.75, 8.6, 8.67], [1.65, 1.9, 8.75], [4.63, 6.72, 8.96], [1.52, 4.31, 8.79], [4.72, 4.63, 8.86], [4.68, 1.18, 10.17], [1.56, 7.45, 10.33], [3.13, 4.35, 10.15], [6.2, 4.28, 10.27], [3.19, 6.37, 10.3], [3.03, 2.31, 10.1], [6.18, 6.35, 10.3], [0.12, 2.26, 10.22], [4.64, 4.3, 11.65], [1.58, 4.3, 11.6], [4.68, 6.45, 11.78], [1.57, 2.18, 11.73], [4.67, 8.65, 11.84], [1.56, 0.05, 11.87], [1.56, 5.55, 13.24], [4.68, 3.11, 13.24], [0.0, 0.0, 13.24], [3.12, 0.0, 13.24], [0.11, 2.04, 13.24], [6.13, 6.62, 13.24], [3.01, 2.04, 13.24], [3.22, 6.62, 13.24], [1.56, 0.01, 14.63], [4.68, 8.65, 14.63], [1.56, 2.16, 14.73], [4.68, 6.49, 14.73], [1.56, 4.32, 14.83], [4.68, 4.34, 14.83], [4.68, 1.22, 16.23], [1.56, 7.44, 16.23], [3.12, 4.33, 16.23], [0.0, 4.33, 16.23], [3.22, 6.37, 16.23], [3.01, 2.29, 16.23], [6.13, 6.37, 16.23], [0.11, 2.29, 16.23], [4.68, 4.34, 17.63], [1.56, 4.32, 17.63], [4.68, 6.49, 17.72], [1.56, 2.16, 17.72], [4.68, 8.65, 17.82], [1.56, 0.01, 17.82], [1.56, 5.55, 19.22], [4.68, 3.11, 19.22], [0.0, 0.0, 19.22], [3.12, 0.0, 19.22], [0.11, 2.04, 19.22], [6.13, 6.62, 19.22], [3.01, 2.04, 19.22], [3.22, 6.62, 19.22], [1.56, 0.01, 20.62], [4.68, 8.65, 20.62], [1.56, 2.16, 20.72], [4.68, 6.49, 20.72], [1.56, 4.32, 20.81], [4.68, 4.34, 20.81], [4.68, 1.22, 22.21], [1.56, 7.44, 22.21], [3.12, 4.33, 22.21], [0.0, 4.33, 22.21], [3.22, 6.37, 22.21], [3.01, 2.29, 22.21], [6.13, 6.37, 22.21], [0.11, 2.29, 22.21], [4.68, 4.34, 23.61], [1.56, 4.32, 23.61], [4.68, 6.49, 23.71], [1.56, 2.16, 23.71], [4.68, 8.65, 23.81], [1.56, 0.01, 23.81], [1.56, 5.55, 25.2], [4.68, 3.11, 25.2], [0.0, 0.0, 25.2], [3.12, 0.0, 25.2], [0.11, 2.04, 25.2], [6.13, 6.62, 25.2], [3.01, 2.04, 25.2], [3.22, 6.62, 25.2], [1.55, 0.0, 26.6], [4.68, 8.65, 26.58], [1.53, 2.26, 26.63], [4.72, 6.42, 26.64], [1.5, 4.37, 26.83], [4.73, 4.3, 26.84], [4.59, 1.3, 28.1], [1.64, 7.38, 28.16], [3.11, 4.35, 28.15], [6.22, 4.32, 28.41], [3.33, 6.4, 28.15], [2.92, 2.29, 28.14], [6.19, 6.35, 28.24], [0.06, 2.29, 28.22], [4.54, 4.29, 29.64], [1.65, 4.39, 29.61], [4.84, 6.91, 29.48], [1.4, 1.67, 29.43], [4.7, 0.25, 29.7], [1.66, 8.41, 29.82], [3.04, 3.93, 31.02], [3.24, 8.65, 30.98], [2.31, 2.08, 31.16], [4.09, 6.83, 31.29], [3.19, 3.54, 50.49], [4.75, 2.62, 50.73], [1.63, 5.9, 49.1], [3.19, 4.81, 49.06], [3.19, 3.74, 47.43], [1.63, 2.63, 47.45], [1.63, 5.91, 45.83], [3.19, 4.8, 45.83], [3.19, 3.75, 44.2], [1.63, 2.64, 44.2], [4.75, 5.91, 42.58], [3.19, 4.8, 42.58], [3.19, 3.75, 40.96], [4.75, 2.64, 40.96], [1.63, 5.91, 39.34], [3.19, 4.8, 39.34], [3.19, 3.75, 37.71], [1.63, 2.63, 37.71], [1.63, 5.91, 36.12], [3.19, 4.81, 36.1], [3.18, 3.75, 34.48], [1.61, 2.68, 34.48], [1.57, 5.69, 33.01], [3.15, 4.73, 32.82], [3.19, 7.87, 50.49], [4.75, 6.95, 50.73], [1.63, 1.57, 49.1], [3.19, 0.48, 49.06], [3.19, 8.07, 47.43], [1.63, 6.96, 47.45], [1.63, 1.58, 45.83], [3.19, 0.47, 45.83], [3.19, 8.08, 44.2], [1.63, 6.97, 44.2], [4.75, 1.58, 42.58], [3.19, 0.47, 42.58], [3.19, 8.08, 40.96], [4.75, 6.97, 40.96], [1.63, 1.58, 39.34], [3.19, 0.47, 39.34], [3.19, 8.08, 37.72], [1.63, 6.97, 37.72], [1.61, 1.58, 36.08], [3.18, 0.47, 36.1], [3.21, 8.01, 34.51], [1.64, 6.94, 34.46], [1.64, 1.61, 32.88], [3.23, 0.51, 32.98], [0.07, 3.54, 50.49], [1.63, 2.62, 50.73], [4.75, 5.9, 49.1], [0.07, 4.81, 49.06], [0.07, 3.74, 47.43], [4.75, 2.63, 47.45], [4.75, 5.91, 45.83], [0.07, 4.8, 45.83], [0.07, 3.75, 44.2], [4.75, 2.64, 44.2], [1.63, 5.91, 42.58], [0.07, 4.8, 42.58], [0.07, 3.75, 40.96], [1.63, 2.64, 40.96], [4.75, 5.91, 39.34], [0.07, 4.8, 39.34], [0.07, 3.75, 37.72], [4.75, 2.64, 37.73], [4.76, 5.92, 36.08], [0.07, 4.8, 36.11], [0.05, 3.81, 34.44], [4.75, 2.68, 34.54], [4.69, 5.87, 32.77], [6.23, 4.8, 32.8], [0.07, 7.87, 50.49], [1.63, 6.95, 50.73], [4.75, 1.57, 49.1], [0.07, 0.48, 49.06], [0.07, 8.07, 47.43], [4.75, 6.96, 47.45], [4.75, 1.58, 45.83], [0.07, 0.47, 45.83], [0.07, 8.08, 44.2], [4.75, 6.97, 44.2], [1.63, 1.58, 42.58], [0.07, 0.47, 42.58], [0.07, 8.08, 40.96], [1.63, 6.97, 40.96], [4.75, 1.58, 39.34], [0.07, 0.47, 39.34], [0.07, 8.08, 37.72], [4.75, 6.97, 37.72], [4.75, 1.57, 36.14], [0.07, 0.45, 36.09], [0.09, 8.06, 34.42], [4.76, 6.94, 34.45], [4.86, 1.43, 33.15], [0.14, 0.49, 32.84]], "largest_force_eV_per_A": 0.052}, "notes_on_the_results": {"warnings": ["Zn₂SnO₄'s bare levels, and so the dipole, are those of its partly filled plane, and may be far from a real surface's. So may the line-up, where the crystals hardly bond.", "The joined cell has rearranged, moving an atom of Zn in Zn₂SnO₄ by 1.8 Å, and another search could end elsewhere."]}, "run_times": ["structure search with the learned potential PET-MAD and D3 (208 atoms): 423 s on 16 vCPUs (Intel Xeon).", "r²SCAN+rVV10 potentials and edges of a bulk crystal in our DFT code, 2 runs (2 to 14 atoms): 6 to 10 s each on 16 vCPUs (AMD EPYC).", "HSE06 band edges of a bulk crystal in our DFT code, 2 runs (2 to 14 atoms): 4 to 15 s each on 16 vCPUs (AMD EPYC).", "r²SCAN+rVV10 relaxation of a slab in our DFT code, 5 runs (96 to 208 atoms): 96 to 791 s each on 16 vCPUs (AMD EPYC, Intel Xeon).", "r²SCAN+rVV10 single point of a slab in our DFT code, 2 runs (208 atoms): 224 to 239 s each on 60 vCPUs (AMD EPYC).", "r²SCAN+rVV10 single point of a slab in our DFT code, 3 runs (96 to 112 atoms): 83 to 121 s each on 16 vCPUs (AMD EPYC, Intel Xeon)."]}